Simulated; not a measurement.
{"formula": "CuAl5Se8", "space_group": "P-42m", "property": "orbital make-up of the electronic states", "method": {"name": "r²SCAN, with Löwdin's projections of the states", "program": "our DFT code", "known_error": "In our tests on 61 crystals, our DFT code and VASP agreed within 0.05 eV on a centre and 1 point on a share nine times in ten, but another choice of orbitals often changes a share by 10 to 60% of itself, and typically moves a centre by 0.1 eV, or by 0.3 for an early metal's d and 0.7 for a metal's p."}, "notes": ["Our DFT code projects the states on free atoms' orbitals, made orthogonal by Löwdin's method, and our own script averages over energy, so counts and shares are approximate.", "A shell's centre is the mean energy of the middle 80% of its filled states, over all its element's atoms, and its marks are the means around their 10% and 90% points. Its count includes its share of the bonds, so a formally empty shell has one too.", "Energies are from the valence-band top, and states are counted down to −12 eV, or −17 for Al 3p and Se 4p. A shell may have gaps between its marks, so its centre is a mean and needn't be a level. Weight in a distant band can pull a mark far out, and the centre too.", "The shares of the highest filled and the lowest empty state are means over any states that are degenerate with them. Those within 0.3 eV can differ, since a flatter band nearby can outweigh that state.", "These states are calculated without spin–orbit coupling, which would split Se 4p.", "The remaining notes are on the crystal's structure and ground state.", "r²SCAN puts Cu's and Ag's filled d levels too high, so such a compound's gap is typically 0.6 to 1.1 eV too narrow, and can close."], "caution": "Some of these results are doubtful; see the notes after them.", "structure": {"cell": {"a": 5.46, "c": 11.188}, "sites": [["Cu", "1a", 0, 0, 0], ["Al", "1b", 0.5, 0.5, 0.5], ["Al", "4m", 0, 0.5, 0.2462], ["Se", "4n", 0.2391, 0.2391, 0.3827], ["Se", "4n", 0.2575, 0.2575, 0.8759]], "relaxed_in": "r²SCAN", "starting_structure": "a guess, made by putting other elements into another crystal's structure, and relaxing or resizing it with learned potentials"}, "values": {"filled_shells": {"Cu 3d": {"electrons_per_atom": 9.8, "centre_eV": -1.24, "lower_mark_eV": -2.9, "upper_mark_eV": -0.4}, "Al 3p": {"electrons_per_atom": 1.6, "centre_eV": null, "lower_mark_eV": null, "upper_mark_eV": -2.6}, "Se 4p": {"electrons_per_atom": 4.6, "centre_eV": -3.53, "lower_mark_eV": -6.1, "upper_mark_eV": -1.5}}, "shares_within_0.3_eV_of_the_valence_band_top_percent": {"Se 4p": 49, "Cu 3d": 46, "Al 3p": 3, "the rest": 3}, "shares_within_0.3_eV_of_the_conduction_band_bottom_percent": {"Al 3p": 47, "Se 4p": 10, "Cu 3d": 1, "the rest": 42}, "shares_of_the_highest_filled_state_percent": {"Se 4p": 57, "Cu 3d": 40, "the rest": 3}, "shares_of_the_lowest_empty_state_percent": {"Se 4p": 18, "Cu 3d": 1, "the rest": 81}}, "ground_state": {"method": "r²SCAN", "program": "our DFT code", "energy_above_hull_meV_per_atom": 8, "magnetic_order": "none"}, "notes_on_the_results": {"notes": ["Part of Al 3p lies far down, among the s bands, which pull its lower mark down to −14.1 eV, and can pull its centre too, which comes out at −6.66 eV, so neither is given as a value.", "The rest of the states lies in shells that aren't named, such as most elements' outer s, or in no orbital, as between the atoms. At the conduction-band bottom it is so large that the named shells are a poor description. Most metals' empty p shells aren't projected on, so their neighbours' counts and shares take in part of that weight.", "The remaining notes are on the crystal's structure and ground state.", "The crystal lies 8 meV per atom above another structure of this formula, one built by analogy with a form of CuIn₅Te₈, in space group C2."]}, "run_times": {"this_property": ["Our DFT code, r²SCAN single point with density of states (14 atoms, 75 k-points, 500-point k-mesh for the density of states): 27 s on 16 vCPUs (AMD EPYC)."]}}